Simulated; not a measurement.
{"reaction": "MoO2Cl2 + AlH(CH3)2 → MoH(O)2Cl + Al(CH3)2Cl", "what": "Exchange of ligands in the gas: Cl on Mo changes places with H on the Al of AlH(CH3)2.", "about": "One reaction of two uncharged molecules in the gas. The first is a precursor for atomic layer or chemical vapour deposition, a fragment of one or the product of its earlier exchanges, and the other a co-reactant, etchant, by-product or radical that it may meet. Such reactions run where doses overlap, and are only analogues of those on a surface. The reaction was listed by rule, so the same pair may react faster in another way, and its molecules may never have been made. Each is taken as a monomer, though some, such as BH3 and many of Al's, dimerise. Formulas show which atoms are joined, and no multiple bonds.", "method": {"program": "PySCF 2.15.1, in Gaussian basis sets with density fitting. Elements beyond Kr have scalar-relativistic core potentials, and lighter ones no relativity.", "search": "The learned potential OrbMol-v2 searched each molecule's shapes, conformers and spins. It sought the path from random guesses with the bonds half made, and by drawing the free molecules together, and followed each saddle down on both sides. Isomers of one complex are taken to interconvert freely.", "structures": "The lowest few forms of each molecule and the lowest path's saddles were relaxed in ωB97X-D3(BJ), in def2-TZVP with def2-SVP on C and H. So were that path's intermediates, and the reactants' complex and the deepest one where the potential binds them by over 34 kJ/mol, in one whole spin. That functional also gave the harmonic vibrations (by finite differences), the dipoles, the Mayer bond orders and the Hirshfeld charges, whose free atoms are spherical, spin-restricted Hartree–Fock ones.", "energies": "Single points on those structures in def2-TZVPD, with no counterpoise correction. ωB97M-V is the main method, and each molecule has the spin that is lowest in it. Open shells are unrestricted, and so is a singlet saddle, pair's complex or molecule with a partly filled d shell, where ωB97X-D3(BJ) finds that lower. Those states were tested for stability only in that functional, from which the others start. The d⁰ molecules of Cr, Ru and Os were tested too, unless a doubt says otherwise, but are taken as open shells only where all four functionals prefer that by 8 kJ/mol or more, since exact exchange favours it. Other singlet molecules are restricted and untested. r²SCAN has no exact exchange, and usually puts barriers too low. Spin–orbit coupling is left out, but for the levels of free O, OH and halogen atoms, which are from separate first-order PBE0 runs in our DFT code.", "CCSD(T)": "On restricted Hartree–Fock orbitals with a frozen core, in def2-TZVPP, plus MP2's change on going to def2-QZVPP. It isn't extrapolated to a complete basis. Transition metals' outer s and p shells, and the d shells of Ga to Br and In to I, are correlated in these valence bases with no counterpoise correction, which overbinds their saddles and complexes (by up to 26 kJ/mol, or 39%, in a few tests in MP2).", "thermal_terms": "Ideal gases at 1 bar, of rigid rotors with unscaled harmonic vibrations, each in one conformer. The entropy of modes under about 100 cm⁻¹ is damped by Grimme's formula. All the methods share these terms.", "rates": "Transition-state theory from the free reactants over each saddle, with Eckart's tunnelling. That is in series with their meeting, as hard spheres 5 Å across, and with the products' parting, by detailed balance with such a meeting (or for a single product, with its falling apart at kT/h). They're forward rates, in the limit of high pressure, with any complex in a steady state. An error of 10 kJ/mol changes one eightfold at 300 °C. The shared entropies' error can be tenfold too, and isn't in the spread."}, "known_errors": ["Against measurements on small molecules, ωB97M-V missed three of our five marks. Its reaction enthalpies are off by 7 kJ/mol on average (8%) in 27 cases with no transition metal, which passed, and by 20 (24%) in 14 with one, which missed. Its 16 rates of abstraction are off threefold on average, which passed. Its 12 other rates are off twentyfold, and their changes between like cases by 106%, which missed. The worst are its only two of transition metals: Ti(NMe2)4 with NH3 is ten million times too slow, for no known reason, and Fe(CO)4 with H2, which changes spin, 20,000 times too fast. Its 20 activation energies are off by 7 kJ/mol (42%), which missed. In that order CCSD(T), which lacks that Ti case, is off by 6%, 16%, elevenfold, eightfold and 21%. Four more cases have no calculated rate. Nearly all the rates are of silanes and germanes, and none is of Mo, W, Ru, Rh or Ir, nor of an exchange between centres, a silylation, an addition to an oxo or a transfer of O.", "In 47 random cases with a rate, most of them small, a separate search from other random starts gave one over ten times higher in 1 (2%), by 300,000 times, and over ten times lower in 2.", "DFT refines only the potential's lowest saddle for a stage, unless that fails. "], "molecules": {"MoO2Cl2": {"spin": "singlet", "reacting_bonds": ["Mo–Cl 2.24 Å, order 1.00"], "charges_e": ["Mo +0.89"], "dipole_D": 1.02, "symmetry_number": 2}, "AlH(CH3)2": {"spin": "singlet", "reacting_bonds": ["Al–H 1.59 Å, order 0.94"], "charges_e": ["Al +0.55"], "dipole_D": 0.75, "symmetry_number": 2}, "MoH(O)2Cl": {"spin": "singlet", "reacting_bonds": ["Mo–H 1.70 Å, order 0.93"], "charges_e": ["Mo +0.86"], "dipole_D": 1.49, "symmetry_number": 1}, "Al(CH3)2Cl": {"spin": "singlet", "reacting_bonds": ["Al–Cl 2.11 Å, order 1.14"], "charges_e": ["Al +0.58"], "dipole_D": 2.18, "symmetry_number": 2}}, "reaction_enthalpy_at_298_K_kJ_mol": {"ωB97M-V": -52.1, "PW6B95-D3(BJ)": -42.4, "PBE0-D3(BJ)": -41.6, "r²SCAN-D4": -36.1, "CCSD(T)": -44.4, "range": "16.0 kJ/mol, 37% of their mean size", "signs": "agree"}, "of_which_zero_point_kJ_mol": 2.8, "reaction_entropy_at_298_K_J_mol_K": 8.6, "ωB97M-V_reaction_free_energy_at_1_bar_kJ_mol": {"100 °C": -55.3, "200 °C": -56.2, "300 °C": -57.0, "400 °C": -57.8}, "paths": [{"whole_spin": "singlet", "tries": 64, "path": "The lowest found. A lower one may exist.", "stages": [{"saddle_between": "the reactants' complex and the products' complex, by descents in DFT", "imaginary_mode_cm-1": "65i", "enthalpy_over_the_free_reactants_at_298_K_kJ_mol": {"ωB97M-V": -92.3, "PW6B95-D3(BJ)": -86.4, "PBE0-D3(BJ)": -86.3, "r²SCAN-D4": -78.8, "CCSD(T)": -78.8, "range": "13.5 kJ/mol, 16% of their mean size", "signs": "agree"}, "of_which_zero_point_kJ_mol": 8.2, "entropy_at_298_K_J_mol_K": -172.4, "parting": ["Mo–Cl 2.36 Å, order 0.98", "Al–H 3.27 Å, order 0.00"], "forming": ["Mo–H 1.67 Å, order 0.91", "Al–Cl 3.75 Å, order 0.00"], "other_bonds_between_the_two": ["O–Al 1.78 Å, order 0.80"], "charge_on_the_first_reactants_atoms_e": -0.29, "structure_Å": "Mo 0.00 0.00 0.00; Cl -1.01 2.08 0.47; Cl -2.02 -0.78 0.78; O 0.14 -0.70 -1.49; O 1.24 -0.48 1.19; Al 1.62 0.50 2.63; C 3.30 1.44 2.49; H 4.13 0.74 2.32; H 3.53 2.03 3.39; H 3.28 2.13 1.63; C 0.28 0.34 4.00; H 0.28 -0.67 4.44; H 0.42 1.06 4.83; H -0.72 0.50 3.57; H 0.94 1.30 -0.47"}], "lowest_complexes_found": [{"what": "the products' complex", "enthalpy_over_the_free_reactants_at_298_K_kJ_mol": {"ωB97M-V": -158.1, "PW6B95-D3(BJ)": -155.2, "PBE0-D3(BJ)": -153.9, "r²SCAN-D4": -149.8, "range": "8.3 kJ/mol, 5% of their mean size", "signs": "agree"}, "entropy_at_298_K_J_mol_K": -174.6, "parting": ["Mo–Cl 2.45 Å, order 0.72", "Al–H 3.94 Å, order 0.00"], "forming": ["Mo–H 1.68 Å, order 0.93", "Al–Cl 2.36 Å, order 0.45"], "other_bonds_between_the_two": ["O–Al 1.83 Å, order 0.67"], "charge_on_the_first_reactants_atoms_e": -0.04}]}], "rates": {"°C": [100, 200, 300, 400], "log10_rate_constant_cm3_per_molecule_and_s": {"ωB97M-V": [-9.5, -9.4, -9.4, -9.4], "PW6B95-D3(BJ)": [-9.5, -9.4, -9.4, -9.4], "PBE0-D3(BJ)": [-9.5, -9.4, -9.4, -9.4], "r²SCAN-D4": [-9.5, -9.4, -9.4, -9.6], "CCSD(T)": [-9.5, -9.4, -9.4, -9.6], "range": [0.0, 0.0, 0.0, 0.2]}, "ωB97M-V_log10_chance_per_collision": [0.0, 0.0, 0.0, 0.0], "ωB97M-V_limited_at_300_°C_by": "the reactants' meeting, so this is only a ceiling, and the need to line up can make the real rate far lower", "ωB97M-V_tunnelling_factor_at_the_highest_saddle": [1.0, 1.0, 1.0, 1.0]}, "doubts": ["Some of these results are doubtful; see the notes after them."], "notes_on_the_results": {"doubts": ["Its highest saddle lies below the free reactants in electronic energy, where transition-state theory overstates the rate."]}, "run_times": ["search over shapes, conformers and spins, with the learned potential OrbMol-v2, 4 runs (5 to 10 atoms): 15 to 28 s each on 4 vCPUs (AMD EPYC).", "ωB97X-D3(BJ) relaxations and vibrations, and single points in four functionals, in PySCF, 2 runs (5 atoms): 83 to 182 s each on 8 vCPUs (AMD EPYC, Intel Xeon).", "ωB97X-D3(BJ) relaxations and vibrations, and single points in four functionals, in PySCF, 2 runs (10 atoms): 106 to 141 s each on 4 vCPUs (AMD EPYC).", "search for a reaction's path, with the learned potential OrbMol-v2 (15 atoms): 368 s on 16 vCPUs (AMD EPYC).", "ωB97X-D3(BJ) single points along a path, and a saddle search from its top, in PySCF (15 atoms): 6,503 s on 8 vCPUs (AMD EPYC).", "ωB97X-D3(BJ) relaxation of a complex, its vibrations, and single points in four functionals, in PySCF, 2 runs (15 atoms): 1,168 to 1,174 s each on 8 vCPUs (AMD EPYC).", "CCSD(T) in a triple-zeta basis, and MP2 in that and a quadruple-zeta one, in PySCF (15 atoms): 4,071 s on 32 vCPUs (AMD EPYC).", "CCSD(T) in a triple-zeta basis, and MP2 in that and a quadruple-zeta one, in PySCF, 3 runs (5 to 10 atoms): 125 to 304 s each on 8 vCPUs (AMD EPYC).", "CCSD(T) in a triple-zeta basis, and MP2 in that and a quadruple-zeta one, in PySCF (10 atoms): 158 s on 4 vCPUs (AMD EPYC)."]}